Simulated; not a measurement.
{"subject": "a clean grain boundary", "material": "WC (WC type)", "boundary": "(11-22) twin boundary", "method": "Plane-wave PAW DFT in our DFT code, at 0 K, without vibrations or spin–orbit coupling. The cell is a periodic bicrystal of 48 atoms, with two equivalent boundaries about 12 Å apart. r²SCAN relaxed its atoms (to 0.01 eV/Å, from a shaken start in place of the program's test for saddles) and its third vector, with the other two held at r²SCAN's bulk lattice. The boundary's energy is the bicrystal's excess over the perfect crystal, on the same k-points in the plane. The work of separation is the energy to part one boundary into two faces in the same repeat, so it has no plastic work and no larger reconstruction. The faces are as the cut leaves them, and may keep part of the boundary. r²SCAN relaxed the faces on a coarser mesh, and their energy is on the bicrystal's. The values in PBEsol and RPBE are single points on r²SCAN's structures, scaled evenly to each method's own bulk volume. The bicrystal's mesh has 168 k-points, a Gaussian smearing of 0.15 eV is extrapolated to none, and the smooth cutoff's middle is 450 eV in r²SCAN, 450 eV in PBEsol and 450 eV in RPBE. The search for lower electronic states was on for these energies.", "search": "Potentials only proposed the structures. 1,770 trials, many with annealing, varied the grains' slide and the boundary's number of atoms, in repeats of up to 2 coincidence cells, at the crystal's own composition. Most ran on the learned potential NEP89, and the learned potential PET-MAD ranked the best. The first two searches, which were independent, ended on the same energy. r²SCAN relaxed 4 candidates, and this is the lowest that ended soundly, or the simplest within 0.003 J/m² plus 0.7% of it. The cut is the weakest that the potential found among 34 flat and wavy ones.", "lab_check": "Our energies of conducting compounds' boundaries have no lab check, as we found no usable measurement.", "our_tests": "These are of samples from all our crystals. Of 62 boundaries searched again, about three times as long and from other seeds, 4 fell by 3 to 5% in energy and no other by over 1%. In 30, grains 1.7 times as thick changed the energy by 1.3% on average (at most 6.5%), and the excess volume by 0.03 Å (10% of its mean). Relaxing 13 again, with no symmetry and the program's own tolerances and test for saddles, left 12 within 0.5%, while one grain of the other transformed. On six, VASP's r²SCAN was within 3% of our DFT code's in the work of separation, and in the energy within 4%, or 0.003 J/m² for a twin of 0.02.", "doubts": ["Its work of separation is an upper bound, as a larger repeat or a further search may find a weaker cut."], "geometry": {"relation": "The upper grain is the lower one turned by 180° about the boundary's normal.", "disorientation_deg": 103, "lower_grain's_directions": {"x": "[1-100]", "y": "[11-2-3]"}, "r²SCAN_lattice_constants_A": [2.913, 2.913, 2.836], "in_series": ["twins by 180° on planes through [1-100], at 89° (twice the plane's angle to (0001))", "twins by 180° about the boundary's normal"]}, "boundary_energy_J_m2": {"r²SCAN": 3.579, "PBEsol": 3.556, "RPBE": 3.337}, "work_of_separation_J_m2": {"r²SCAN": 4.94, "PBEsol": 5.37, "RPBE": 4.16}, "agreement": "The methods agree on the sign of the boundary's energy, and span 7% of r²SCAN's value. The methods agree on the sign of the work of separation, and span 24% of r²SCAN's value.", "r²SCAN_plain_faces": {"about": "r²SCAN relaxed the perfect crystal's slab, 14 Å thick or more and in its smallest repeat, at the flat cut on this plane that the potential found weakest. Where the grains' planes differ, it's the mean of their two slabs. The work to those faces is the work of that cleaving less the boundary's energy.", "work_of_cleaving_the_perfect_crystal_J_m2": 8.52, "work_of_separation_to_those_faces_J_m2": 4.94}, "r²SCAN_form": {"about": "A bond joins unlike atoms within 2.75 Å, so any between like atoms go uncounted. An atom is disturbed if its nearest shells, of twelve or more atoms, lie, as a root mean square, over a tenth of the shortest bond from their places in either grain. A hole's radius is the distance from its middle to the nearest nucleus. Counts are for one boundary.", "excess_volume_A3_per_A2": 0.13, "repeat_in_coincidence_cells": 1, "repeat's_area_A2": 20.5, "the_boundary's_plane_is": "no mirror or glide plane", "disturbed_atoms_per_nm2": 39.0, "net_bonds_missing_per_nm2": 0.0, "bonds_cut_in_separation_per_nm2": 29.3, "shortest_distances_A": {"bicrystal": {"C–C": 2.61, "C–W": 2.16, "W–W": 2.53}, "bulk": {"C–C": 2.84, "C–W": 2.2, "W–W": 2.84}}, "roomiest_hole's_radius_A": {"bicrystal": 1.82, "bulk": 1.82}}, "r²SCAN_sites": {"about": "The 4 most disturbed of the boundary's unlike sites, and then the bulk's.", "columns": ["element", "height_over_the_boundary_A", "in_each_repeat", "bonds", "shortest_bond_A", "mean_bond_A", "voronoi_volume_A3", "bader_charge_e"], "rows": [["C", 0.58, 2, 6, 2.16, 2.27, 10.8, -1.33], ["W", 0.61, 2, 6, 2.16, 2.26, 11.0, 1.43], ["C", 1.56, 2, 6, 2.16, 2.24, 10.8, -1.45], ["W", 1.61, 2, 6, 2.18, 2.25, 10.6, 1.33], ["W", "bulk", null, 6, 2.2, 2.2, 10.4, 1.49], ["C", "bulk", null, 6, 2.2, 2.2, 10.4, -1.49]]}, "r²SCAN_other_forms": [{"repeat_in_coincidence_cells": 1, "boundary_energy_J_m2": 3.828, "excess_volume_A3_per_A2": 0.05}, {"repeat_in_coincidence_cells": 1, "boundary_energy_J_m2": 3.942, "excess_volume_A3_per_A2": 0.28}], "r²SCAN_structure": {"about": "The relaxed bicrystal, in Cartesian Å. One boundary lies at z = 12.33, and the other at about 0.", "cell": [[5.045, 0.0, 0.0], [0.0, 4.065, 0.0], [0.0, 0.0, 24.651]], "atoms": ["C 4.36 3.47 0.58", "W 0.18 1.49 0.61", "C 1.82 0.35 1.56", "W 2.71 2.38 1.61", "W 0.16 3.49 2.60", "C 4.38 1.42 2.63", "W 2.68 0.42 3.61", "C 1.84 2.46 3.63", "C 4.36 3.52 4.64", "W 0.16 1.49 4.64", "C 1.84 0.49 5.65", "W 2.68 2.52 5.65", "C 4.37 1.54 6.67", "W 0.16 3.57 6.67", "W 2.68 0.54 7.68", "C 1.84 2.58 7.69", "C 4.36 3.63 8.70", "W 0.16 1.61 8.72", "C 1.86 0.61 9.70", "W 2.68 2.61 9.73", "W 0.19 3.72 10.71", "C 4.34 1.69 10.76", "W 2.70 0.54 11.71", "C 1.84 2.63 11.75", "C 0.68 0.59 12.91", "W 4.87 2.57 12.94", "C 3.23 3.72 13.89", "W 2.34 1.69 13.94", "W 4.89 0.57 14.92", "C 0.66 2.64 14.95", "W 2.37 3.64 15.94", "C 3.20 1.60 15.95", "C 0.68 0.55 16.96", "W 4.88 2.57 16.97", "W 2.36 1.54 17.98", "C 3.20 3.57 17.98", "C 0.68 2.53 19.00", "W 4.88 0.49 19.00", "W 2.36 3.52 20.01", "C 3.20 1.49 20.01", "C 0.68 0.43 21.02", "W 4.89 2.46 21.04", "C 3.19 3.46 22.02", "W 2.37 1.46 22.05", "W 4.86 0.35 23.04", "C 0.70 2.38 23.09", "W 2.34 3.52 24.04", "C 3.21 1.44 24.07"]}, "run_times": ["search for the boundary's low forms, on the learned potential NEP89 (in LAMMPS) and the learned potential PET-MAD, 2 runs: 745 to 780 s each on 16 vCPUs (AMD EPYC).", "r²SCAN relaxation of the bulk, in our DFT code (2 atoms): 23 s on 16 vCPUs (AMD EPYC).", "r²SCAN relaxation of one form of the boundary, with single points of it and of the perfect crystal, in our DFT code, 4 runs (48 to 100 atoms): 119 to 777 s each on 16 vCPUs (AMD EPYC, AMD EPYC 9755, Intel Xeon).", "r²SCAN single points of the bicrystal and the perfect crystal, in our DFT code, 3 runs (48 atoms): 292 to 511 s each on 16 vCPUs (AMD EPYC, Intel Xeon).", "search for the weakest cut, on the learned potential PET-MAD (48 atoms): 91 s on 16 vCPUs (AMD EPYC).", "r²SCAN relaxation and single point of the cleaved cell, in our DFT code, 2 runs (28 to 48 atoms): 113 to 535 s each on 16 vCPUs (AMD EPYC, Intel Xeon 6975P-C).", "PBEsol relaxation of the bulk, in our DFT code (2 atoms): 26 s on 16 vCPUs (AMD EPYC).", "PBEsol single points of the bicrystal and the perfect crystal, in our DFT code (48 atoms): 278 s on 16 vCPUs (AMD EPYC 9755).", "PBEsol single point of the cleaved cell, in our DFT code (48 atoms): 204 s on 16 vCPUs (Intel Xeon).", "RPBE relaxation of the bulk, in our DFT code (2 atoms): 22 s on 16 vCPUs (AMD EPYC).", "RPBE single points of the bicrystal and the perfect crystal, in our DFT code (48 atoms): 244 s on 16 vCPUs (Intel Xeon).", "RPBE single point of the cleaved cell, in our DFT code (48 atoms): 221 s on 16 vCPUs (Intel Xeon 6975P-C).", "search for the perfect crystal's weakest flat cut, on the learned potential PET-MAD (28 atoms): 28 s on 8 vCPUs (AMD EPYC)."]}